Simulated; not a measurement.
{"formula": "FrLa(SeO4)2", "space_group": "P-3", "property": "Bader charges", "method": {"name": "r²SCAN, with Bader's analysis of the density", "program": "our DFT code", "known_error": "In our tests on over 100 crystals, our DFT code's and VASP's mean charges of an element differed by 0.01 e in the median, and by about 0.3 e at most, in perchlorates, where our DFT code's match a calculation with all the electrons."}, "notes": ["Sites are numbered by element in the order of the structure's list, and are given only where an element's atoms differ by 0.05 e or more.", "A Bader charge is not an oxidation state: in a salt it's usually smaller, and in an alloy it also counts how the atoms share the space.", "Our own script averages the atoms' charges, and gives any maximum of the density on a bond between two like atoms of a non-metal or metalloid to those atoms.", "The values leave out spin–orbit coupling.", "The remaining notes are on the crystal's structure and ground state.", "Nearly all the compounds of Fr from which the hull is built are copies of like elements' compounds, so a missing competing phase is likelier than usual.", "The gap in r²SCAN is typically 20 to 30% too narrow, by our tests."], "structure": {"cell": {"a": 5.655, "c": 9.215}, "sites": [["Fr", "1a", 0, 0, 0], ["La", "1b", 0, 0, 0.5], ["Se", "2d", "1/3", "2/3", 0.2737], ["O", "2d", "1/3", "2/3", 0.0983], ["O", "6g", 0.0946, 0.369, 0.338]], "relaxed_in": "r²SCAN", "starting_structure": "a guess, made by putting other elements into another crystal's structure, with its cell estimated from like compounds, by learned potentials and a fit to DFT's volumes"}, "values": {"mean_charges_e": {"Fr": 0.94, "La": 2.34, "Se": 3.0, "O": -1.16}, "charges_of_unlike_sites_e": {"O1": -1.1, "O2": -1.18}, "mean_basin_volumes_Å3": {"Fr": 42.7, "La": 19.6, "Se": 8.6, "O": 19.4}}, "ground_state": {"method": "r²SCAN", "program": "our DFT code", "energy_above_hull_meV_per_atom": 0, "magnetic_order": "none"}, "notes_on_the_results": {"notes": ["The basins leave out 8% of the cell, where the density is under 0.001 electrons per bohr³."]}, "run_times": {"this_property": ["Our DFT code, r²SCAN single point with Bader charges (12 atoms, 196 k-points): 35 s on 4 vCPUs (Intel Xeon)."]}}